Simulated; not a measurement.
{"material": "P6/mmm SrAg₅(11-21) on I4/mcm Ba₃SiO₅(110)", "family": "metals on semiconductors and insulators", "design": {"substrate": "Ba3SiO5", "film": "SrAg5", "fit": 1}, "method": "One abrupt interface between two stoichiometric slabs in vacuum, at 0 K, with the film strained to the substrate. Indices are on the axes of each space group's standard setting. Each crystal was relaxed beforehand in r²SCAN+rVV10 in VASP. The learned potential PET-MAD ranked its faces and endings, and with D3 chose the arrangement, and but for magnetic metals and some other magnets set the film's thinning and inner displacements and each slab's far face, which DFT holds as they are. r²SCAN+rVV10 in our DFT code (PAW, 480 eV, dipole correction) relaxed up to 6 Å on each side of the interface, and the same atoms of each slab alone, for up to three pairs of endings. The values are those of the pair with the highest work of separation less the cost of its two cuts, which is the potential's less what the bare slabs gain in DFT. Band edges are those of the unstrained bulk crystals in HSE06, plus any spin–orbit shift from r²SCAN in VASP, lined up by the atoms' potentials in each slab's middle, and followed to the interface along any field there.", "check_against_measurements": {"summary": "The barriers were compared with published measurements on 249 pairs, whatever face was measured and with a pair's two barriers related by its measured gap, and were 0.45 eV off for electrons and 0.53 for holes (root mean square), with the largest misses on wide gaps. Their differences between two substrates under one metal beat predicting none, though for electrons only narrowly without the gaps of over 5 eV, but those between two metals on one substrate didn't: they were 0.44 eV off against 0.38, though 70% of those measured at 0.2 eV or more had the right sign. The works were compared with those of 62 pairs, mostly from liquid drops on ceramics or glass and then raised by 28% (the median by which the solid metals' calculated surface energies exceed their liquids' measured surface tensions), and were 0.76 J/m² too high on average, most of all on nitrides, SiC and diamond, and their differences were worse than predicting none (1.04 against 0.54 J/m²). The dipole is unchecked. Where two metals' barriers were calculated to differ by 0.65 eV or more, the measured difference was typically a third of that, so a ranking of metals is the calculation's, and may not hold in real contacts. The 25 electron barriers that were calculated at 0.6 eV or less, with 1.5 eV or more for holes, were 0.5 eV too low on average. About a fifth of the library was added after this comparison: most of its magnets, ordered alloys and semimetals, every crystal of over 24 atoms, and those with Pr, Nd or a noble gas. Eleven electron barriers with those metals, seven of them Cr's, were then 0.77 eV off, or 0.43 without Cr on BN, which was 2.2 eV too low. Three more were stopped unfinished.", "properties": {"electron barrier": {"bar": "missed, with an error in a change of substrate of 0.63 eV, against a bar of 0.40 and 1.31 for predicting no change", "least_change_taken_as_resolved": "0.65 eV"}, "hole barrier": {"bar": "missed, with an error in a change of substrate of 0.80 eV, against a bar of 0.40 and 1.71 for predicting no change", "least_change_taken_as_resolved": "0.8 eV"}}, "failed": {"a barrier's change between two metals on one substrate": "an error of 0.44 eV, against a bar of 0.40 and 0.38 for predicting no change", "work of separation": "an error in a change of 1.04 J/m², against a bar of 0.45 and 0.54 for predicting no change"}}, "known_limit": "Against measurements of liquid metals on crystals with a gap, this method's works of separation did worse than predicting no change. They are those of ideal, clean faces, and can be many times the measured ones, above all on diamond, SiC and nitrides. Our DFT code often warns that a k-mesh, which is shifted off Γ, lacks the crystal's symmetry. For 107 bulk crystals with that warning, the HSE06 gaps were within 0.1 eV of VASP's. Its effect on the slabs is untested.", "warnings": ["Nothing tests how far the two crystals would react in time, or whether this interface could be grown. Other faces, endings or oxygen contents can give very different values."], "substrate": {"formula": "Ba3SiO5", "space_group": "I4/mcm", "lattice_lengths_A": [7.252, 7.252, 11.241], "face": "(110)", "cells_in_the_ending": 1, "outer_planes_before_relaxing": "Ba₂O₂, Ba at 0.7 Å, O₂ at 1.3 Å, Ba₂Si₂O₄ at 2.6 Å", "on_the_relaxed_bare_face": "each element's outermost atom lies at a depth of 0.0 Å for O, 0.1 Å for Ba and 2.5 Å for Si", "hse06_gap_eV": 4.94, "r2scan_rvv10_gap_without_spin_orbit_coupling_eV": 3.93, "spin_orbit_coupling_included": true, "bare_ionisation_energy_eV": 4.61, "bare_electron_affinity_eV": -0.32}, "film": {"formula": "SrAg5", "space_group": "P6/mmm", "lattice_lengths_A": [5.697, 5.697, 4.548], "face": "(11-21)", "cells_in_the_ending": 1, "outer_planes_before_relaxing": "SrAg₄, Ag at 1.2 Å, SrAg₄ at 2.4 Å", "on_the_relaxed_bare_face": "each element's outermost atom lies at a depth of 0.0 Å for Ag and 0.0 Å for Sr", "note": "The lattice lengths are the unstrained crystal's, and the bare levels the strained film's.", "bare_work_function_eV": 3.56}, "fit": "1 cell of SrAg₅(11-21) on 1 of Ba₃SiO₅(110), with [2-1-1-3] along [1-11], in 57.6 Å² and 102 atoms; the film is strained by +4.7% and +3.9% in the plane and −3.6% along its normal", "values": {"electron_barrier_eV": 2.37, "hole_barrier_eV": 2.57, "work_of_separation_J_per_m2": 1.12, "shortest_distance_across_A": 2.27, "interface_dipole_eV": 1.52}, "standard_errors": {"work_of_separation_J_per_m2": 0.02, "electron_barrier_eV": 0.16, "hole_barrier_eV": 0.16, "interface_dipole_eV": 0.14, "shortest_distance_across_A": 0.03}, "definitions": {"electron_barrier_eV": "The substrate's conduction edge less the Fermi level.", "hole_barrier_eV": "The Fermi level less the substrate's valence edge.", "work_of_separation_J_per_m2": "The energy to part the interface into two relaxed slabs, with the film still strained.", "shortest_distance_across_A": "The shortest distance between an atom of the substrate and one of the film.", "interface_dipole_eV": "How far joining raises the film's levels against the substrate's, from where a common vacuum level puts them.", "standard_errors": "Rough allowances for tied endings, a field in a slab, charge in r²SCAN's bands or a semimetal's gap on the k-mesh. They aren't statistical, and leave out the method's own error."}, "search": ["the learned potential PET-MAD, with D3's dispersion, relaxed 64 placings of 6 pairs of endings, and has a work of separation of 1.13 J/m² for this one", "Ba₃SiO₅ ends, before relaxing and in one cell of its face, in Ba₂O₂, Ba at 0.7 Å, O₂ at 1.3 Å, Ba₂Si₂O₄ at 2.6 Å", "SrAg₅ ends, before relaxing and in one cell of its face, in SrAg₄, Ag at 1.2 Å, SrAg₄ at 2.4 Å"], "other_endings": ["in the same DFT with Ba₃SiO₅ ending in BaO, Ba at 0.7 Å, O₂ at 1.3 Å, Ba₂Si₂O₄ at 2.6 Å (the cut goes through a plane of Ba₂O₂, and leaves it partly filled, with BaO), which ranks 0.00 J/m² behind: electron barrier 2.49 eV, hole barrier 2.45 eV, dipole +1.79 eV and work of separation 1.09 J/m², with a bare ionisation energy of 4.22 eV for Ba₃SiO₅ and Sr–O nearest across (its joined cell's furthest atom, of Sr, moved 1.05 Å)", "in the same DFT with Ba₃SiO₅ ending in Ba, O₂ at 0.6 Å, Ba₂Si₂O₄ at 1.9 Å and SrAg₅ ending in Ag, SrAg₄ at 1.2 Å, Ag at 2.4 Å, which ranks 0.07 J/m² behind: electron barrier 2.69 eV, hole barrier 2.25 eV, dipole +1.52 eV and work of separation 1.08 J/m², with a bare ionisation energy of 4.41 eV for Ba₃SiO₅, a bare work function of 3.67 eV for SrAg₅ and Ag–O nearest across (its joined cell's furthest atom, of Sr, moved 0.42 Å)", "another pair of endings ties with the first, in this ranking or in the potential's alone, so its values could have come first"], "bonding": "shortest distance across 2.27 Å (Sr–O, the film's atom first); contacts within 1.17 times their covalent radii and 0.7 Å of both atoms' shortest: Sr–O 1.7 per nm² at 2.27 Å, Ag–O 1.7 per nm² at 2.43 Å, Ag–Ba 10.4 per nm² at 3.21–3.82 Å", "structure": {"cell_A": [[7.608, 0.0, 0.0], [-0.696, 7.576, 0.0], [0.0, 0.0, 46.08]], "symbols": "Ba O O Ba Ba Si Si O O O O O O Ba Ba Ba O O Ba O O Ba Ba Si Si O O O O O O Ba Ba Ba O O Ba O O Ba Ba Si Si O O O O O O Ba Ba Ba O O Ba O O Ba Ba Si Si O O O O O O Ba Ba Ba O O Ag Sr Ag Ag Ag Ag Ag Sr Ag Ag Ag Ag Ag Sr Ag Ag Ag Ag Ag Sr Ag Ag Ag Ag Ag Sr Ag Ag Ag Ag", "substrate_atoms": 72, "positions_from_the_learned_potential_A": [[1.72, 1.9, 7.12], [3.86, 6.89, 7.53], [6.52, 4.48, 7.53], [6.36, 6.98, 8.66], [4.0, 4.39, 8.67], [-0.29, 3.73, 8.71], [3.74, 0.05, 8.7], [3.8, 1.72, 8.66], [7.26, 2.07, 8.66], [1.39, 7.42, 8.66], [1.37, 3.94, 8.67], [6.67, 4.32, 10.11], [3.69, 7.04, 10.11], [1.73, 1.89, 10.67], [1.38, 5.68, 11.29], [5.53, 1.9, 11.29], [3.5, 3.84, 11.26], [6.87, 7.53, 11.25], [5.18, 5.68, 12.01], [0.38, 3.13, 12.6], [3.08, 0.66, 12.6], [2.98, 3.27, 13.91], [0.47, 0.52, 13.91], [3.8, 0.0, 13.91], [7.26, 3.79, 13.91], [-0.19, 5.42, 13.91], [2.95, 5.94, 13.91], [5.65, 3.48, 13.91], [5.42, 0.31, 13.91], [3.08, 0.66, 15.22], [0.38, 3.13, 15.22], [5.18, 5.68, 15.77], [5.53, 1.89, 16.47], [1.38, 5.68, 16.47], [0.0, 0.0, 16.47], [3.46, 3.79, 16.47], [1.73, 1.89, 17.17], [3.83, 6.91, 17.72], [6.53, 4.45, 17.72], [6.44, 7.06, 19.04], [3.93, 4.3, 19.04], [7.26, 3.79, 19.04], [3.8, 0.0, 19.04], [3.96, 1.63, 19.04], [7.1, 2.15, 19.04], [1.5, 7.27, 19.04], [1.26, 4.1, 19.04], [6.53, 4.45, 20.35], [3.83, 6.91, 20.35], [1.73, 1.89, 20.9], [1.39, 5.66, 21.59], [5.51, 1.9, 21.58], [3.43, 3.75, 21.65], [0.02, 0.04, 21.64], [5.18, 5.67, 22.28], [0.4, 3.15, 22.91], [3.08, 0.65, 22.91], [2.95, 3.2, 24.32], [0.51, 0.59, 24.15], [3.16, 7.52, 24.17], [7.22, 3.85, 24.16], [-0.25, 5.48, 24.12], [2.98, 5.89, 24.15], [5.61, 3.5, 24.13], [5.47, 0.26, 24.12], [3.23, 0.52, 25.56], [0.24, 3.29, 25.56], [5.14, 5.66, 26.01], [5.66, 1.82, 26.5], [1.22, 5.86, 26.5], [6.86, 7.43, 26.72], [3.79, 3.75, 26.82], [2.3, 4.53, 38.96], [-0.12, 6.74, 38.12], [4.97, 4.37, 38.17], [2.71, 1.89, 38.16], [3.48, 6.86, 38.18], [0.08, 3.14, 38.18], [5.39, 1.71, 37.11], [2.73, 4.14, 35.83], [0.4, 1.58, 35.9], [5.06, 6.7, 35.9], [6.51, 4.14, 35.88], [3.08, 0.38, 35.88], [0.08, 6.56, 34.72], [5.72, 1.41, 33.58], [2.72, 6.46, 33.58], [0.42, 3.94, 33.58], [1.91, 1.41, 33.58], [5.37, 5.2, 33.58], [3.02, 3.86, 32.43], [0.46, 6.32, 31.31], [5.67, 3.73, 31.3], [3.46, 1.26, 31.33], [4.23, 6.26, 31.28], [0.8, 2.36, 31.19], [6.02, 1.19, 30.15], [3.22, 3.57, 29.0], [0.88, 0.86, 28.74], [5.85, 6.2, 29.08], [7.24, 3.75, 29.06], [2.99, 7.34, 29.04]], "relaxed_positions_A": [[1.72, 1.9, 7.12], [3.86, 6.89, 7.53], [6.52, 4.48, 7.53], [6.36, 6.98, 8.66], [4.0, 4.39, 8.67], [-0.29, 3.73, 8.71], [3.74, 0.05, 8.7], [3.8, 1.72, 8.66], [7.26, 2.07, 8.66], [1.39, 7.42, 8.66], [1.37, 3.94, 8.67], [6.67, 4.32, 10.11], [3.69, 7.04, 10.11], [1.73, 1.89, 10.67], [1.38, 5.68, 11.29], [5.53, 1.9, 11.29], [3.5, 3.84, 11.26], [6.87, 7.53, 11.25], [5.18, 5.68, 12.01], [0.38, 3.13, 12.6], [3.08, 0.66, 12.6], [2.98, 3.27, 13.91], [0.47, 0.52, 13.91], [3.8, 0.0, 13.91], [7.26, 3.79, 13.91], [-0.19, 5.42, 13.91], [2.95, 5.94, 13.91], [5.65, 3.48, 13.91], [5.42, 0.31, 13.91], [3.08, 0.66, 15.22], [0.38, 3.13, 15.22], [5.18, 5.68, 15.77], [5.53, 1.89, 16.47], [1.38, 5.68, 16.47], [0.0, 0.0, 16.47], [3.46, 3.79, 16.47], [1.73, 1.89, 17.17], [3.83, 6.91, 17.72], [6.53, 4.45, 17.72], [6.44, 7.06, 19.04], [3.93, 4.3, 19.04], [7.26, 3.79, 19.04], [3.8, 0.0, 19.04], [3.96, 1.63, 19.04], [7.1, 2.15, 19.04], [1.5, 7.27, 19.04], [1.26, 4.1, 19.04], [6.53, 4.45, 20.35], [3.83, 6.91, 20.35], [1.73, 1.89, 20.9], [1.39, 5.66, 21.61], [5.5, 1.9, 21.61], [3.43, 3.76, 21.62], [0.02, 0.03, 21.62], [5.17, 5.67, 22.27], [0.4, 3.13, 22.91], [3.06, 0.66, 22.91], [2.93, 3.2, 24.34], [0.51, 0.58, 24.16], [3.16, 7.53, 24.15], [7.21, 3.85, 24.15], [-0.25, 5.48, 24.08], [2.98, 5.89, 24.11], [5.61, 3.5, 24.1], [5.47, 0.26, 24.07], [3.27, 0.53, 25.55], [0.23, 3.3, 25.55], [5.15, 5.67, 25.97], [5.68, 1.84, 26.54], [1.25, 5.85, 26.52], [6.84, 7.47, 26.7], [3.69, 3.83, 26.78], [2.32, 4.48, 38.97], [-0.1, 6.7, 38.13], [4.99, 4.33, 38.18], [2.73, 1.85, 38.17], [3.5, 6.82, 38.18], [0.1, 3.1, 38.19], [5.41, 1.66, 37.12], [2.76, 4.1, 35.84], [0.42, 1.54, 35.91], [5.08, 6.66, 35.91], [6.53, 4.09, 35.89], [3.1, 0.34, 35.89], [0.1, 6.52, 34.72], [5.74, 1.37, 33.59], [2.74, 6.42, 33.59], [0.44, 3.9, 33.59], [1.93, 1.37, 33.59], [5.39, 5.16, 33.59], [3.01, 3.86, 32.43], [0.47, 6.32, 31.31], [5.63, 3.67, 31.29], [3.51, 1.29, 31.35], [4.24, 6.27, 31.3], [0.79, 2.33, 31.22], [6.05, 1.12, 30.15], [3.2, 3.55, 28.98], [0.91, 0.88, 28.69], [5.81, 6.07, 29.08], [7.25, 3.67, 29.1], [3.0, 7.38, 29.08]], "largest_force_eV_per_A": 0.024}, "run_times": ["structure search with the learned potential PET-MAD and D3 (102 atoms): 581 s on 16 vCPUs (AMD EPYC).", "r²SCAN+rVV10 potentials and edges of a bulk crystal in our DFT code (18 atoms): 9 s on 16 vCPUs (AMD EPYC).", "HSE06 band edges of a bulk crystal in our DFT code (18 atoms): 22 s on 16 vCPUs (Intel Xeon).", "r²SCAN+rVV10 relaxation of a slab in our DFT code, 8 runs (30 to 102 atoms): 31 to 567 s each on 16 vCPUs (AMD EPYC, Intel Xeon).", "r²SCAN+rVV10 single point of a slab in our DFT code, 8 runs (30 to 102 atoms): 35 to 560 s each on 16 vCPUs (AMD EPYC, Intel Xeon)."]}